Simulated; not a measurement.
{"series": "Diffusion of C along the Σ13 (510)[001] symmetric tilt boundary of metals", "what_changes": "the host", "about": "These values are gathered from the members' own records, and the series may have further members that aren't given here. A pair of members is compared in the methods that have both. The methods disagree on it if two put it in opposite orders, each by more than any stated margin, and it's otherwise too close to tell if one is within that margin. Signs are counted likewise. A percentage is null where the mean size is within the margin. Agreement between methods doesn't show that they're right.", "quantities": [{"quantity": "activation energy in the easiest direction, in eV", "methods_and_checks": ["r²SCAN forms and saddles in the DFT code, from a learned potential's search, with the other methods as single points on those structures, scaled to their own lattices. They're at 0 K, with one defect in a small periodic cell. Each activation energy counts from the lowest state in its own cell, so a boundary that binds the mover can have a higher one than the crystal and still carry more. H, B, C, N and O were made to travel only as interstitials. This sort missed its lab check, of activation energies in metals. Differences between guests in one metal were off by 0.41 eV, or 148% of their measured size. Differences between metals' self-diffusion were off by 0.50 eV, or 54% of their measured size. Most guests' measurements are of the triple product, which includes segregation, and were compared with the route's top over the guest in the perfect crystal. The median of three of our higher-energy boundaries stood for a polycrystal. Each was taken in its easiest direction, though a real polycrystal needs the harder ones too."], "members": [{"member": "Cu (fcc)", "r²SCAN": 0.62, "PBEsol": 0.63, "RPBE": 0.53}, {"member": "Mo (bcc)", "r²SCAN": 1.56, "PBEsol": 1.64, "RPBE": 1.41}, {"member": "W (bcc)", "r²SCAN": 1.49, "PBEsol": 1.56, "RPBE": 1.32}], "agreement": {"margin": 0.05, "all methods": {"on_each_member's_sign": {"agree": 3, "disagree": 0}, "on_each_pair's_order": {"agree": 3, "disagree": 0}}, "PBEsol against r²SCAN": {"on_each_member's_sign": {"agree": 3, "disagree": 0}, "on_each_pair's_order": {"agree": 3, "disagree": 0}, "mean_difference": 0.0533, "mean_absolute_difference_as_percent_of_the_mean_size": 4.4, "mean_absolute_difference_in_changes_between_members_as_percent_of_their_mean_size": 7.4}, "RPBE against r²SCAN": {"on_each_member's_sign": {"agree": 3, "disagree": 0}, "on_each_pair's_order": {"agree": 3, "disagree": 0}, "mean_difference": -0.137, "mean_absolute_difference_as_percent_of_the_mean_size": 11.2, "mean_absolute_difference_in_changes_between_members_as_percent_of_their_mean_size": 8.5}}}, {"quantity": "segregation energy of the lowest state, in eV (negative where it's bound)", "methods_and_checks": ["r²SCAN forms and saddles in the DFT code, from a learned potential's search, with the other methods as single points on those structures, scaled to their own lattices. They're at 0 K, with one defect in a small periodic cell. Each activation energy counts from the lowest state in its own cell, so a boundary that binds the mover can have a higher one than the crystal and still carry more. H, B, C, N and O were made to travel only as interstitials. This sort missed its lab check, of activation energies in metals. Differences between guests in one metal were off by 0.41 eV, or 148% of their measured size. Differences between metals' self-diffusion were off by 0.50 eV, or 54% of their measured size. Most guests' measurements are of the triple product, which includes segregation, and were compared with the route's top over the guest in the perfect crystal. The median of three of our higher-energy boundaries stood for a polycrystal. Each was taken in its easiest direction, though a real polycrystal needs the harder ones too."], "members": [{"member": "Cu (fcc)", "r²SCAN": -1.01, "PBEsol": -0.99, "RPBE": -0.75}, {"member": "Mo (bcc)", "r²SCAN": -2.65, "PBEsol": -2.66, "RPBE": -2.36}, {"member": "W (bcc)", "r²SCAN": -3.12, "PBEsol": -3.06, "RPBE": -2.76}], "agreement": {"margin": 0.05, "all methods": {"on_each_member's_sign": {"agree": 3, "disagree": 0}, "on_each_pair's_order": {"agree": 3, "disagree": 0}}, "PBEsol against r²SCAN": {"on_each_member's_sign": {"agree": 3, "disagree": 0}, "on_each_pair's_order": {"agree": 3, "disagree": 0}, "mean_difference": 0.0233, "mean_absolute_difference_as_percent_of_the_mean_size": 1.3, "mean_absolute_difference_in_changes_between_members_as_percent_of_their_mean_size": 3.3}, "RPBE against r²SCAN": {"on_each_member's_sign": {"agree": 3, "disagree": 0}, "on_each_pair's_order": {"agree": 3, "disagree": 0}, "mean_difference": 0.303, "mean_absolute_difference_as_percent_of_the_mean_size": 13.4, "mean_absolute_difference_in_changes_between_members_as_percent_of_their_mean_size": 4.7}}}, {"quantity": "activation energy in the easiest direction less the perfect crystal's, in eV", "methods_and_checks": ["r²SCAN forms and saddles in the DFT code, from a learned potential's search, with the other methods as single points on those structures, scaled to their own lattices. They're at 0 K, with one defect in a small periodic cell. Each activation energy counts from the lowest state in its own cell, so a boundary that binds the mover can have a higher one than the crystal and still carry more. H, B, C, N and O were made to travel only as interstitials. This sort missed its lab check, of activation energies in metals. Differences between guests in one metal were off by 0.41 eV, or 148% of their measured size. Differences between metals' self-diffusion were off by 0.50 eV, or 54% of their measured size. Most guests' measurements are of the triple product, which includes segregation, and were compared with the route's top over the guest in the perfect crystal. The median of three of our higher-energy boundaries stood for a polycrystal. Each was taken in its easiest direction, though a real polycrystal needs the harder ones too."], "members": [{"member": "Cu (fcc)", "r²SCAN": -0.54, "PBEsol": -0.56, "RPBE": -0.53}, {"member": "Mo (bcc)", "r²SCAN": 0.24, "PBEsol": 0.31, "RPBE": 0.17}, {"member": "W (bcc)", "r²SCAN": -0.12, "PBEsol": 0.0, "RPBE": -0.16}], "agreement": {"margin": 0.05, "all methods": {"on_each_member's_sign": {"agree": 2, "disagree": 0, "too_close_to_tell": 1}, "on_each_pair's_order": {"agree": 3, "disagree": 0}}, "PBEsol against r²SCAN": {"on_each_member's_sign": {"agree": 2, "disagree": 0, "too_close_to_tell": 1}, "on_each_pair's_order": {"agree": 3, "disagree": 0}, "mean_difference": 0.0567, "mean_absolute_difference_as_percent_of_the_mean_size": 23.3, "mean_absolute_difference_in_changes_between_members_as_percent_of_their_mean_size": 17.9}, "RPBE against r²SCAN": {"on_each_member's_sign": {"agree": 3, "disagree": 0}, "on_each_pair's_order": {"agree": 3, "disagree": 0}, "mean_difference": -0.0333, "mean_absolute_difference_as_percent_of_the_mean_size": 13.3, "mean_absolute_difference_in_changes_between_members_as_percent_of_their_mean_size": 10.3}}}, {"quantity": "activation energy of that mover's dilute flux in the easiest direction less the perfect crystal's, in eV (with the segregation energy counted)", "methods_and_checks": ["r²SCAN forms and saddles in the DFT code, from a learned potential's search, with the other methods as single points on those structures, scaled to their own lattices. They're at 0 K, with one defect in a small periodic cell. Each activation energy counts from the lowest state in its own cell, so a boundary that binds the mover can have a higher one than the crystal and still carry more. H, B, C, N and O were made to travel only as interstitials. This sort missed its lab check, of activation energies in metals. Differences between guests in one metal were off by 0.41 eV, or 148% of their measured size. Differences between metals' self-diffusion were off by 0.50 eV, or 54% of their measured size. Most guests' measurements are of the triple product, which includes segregation, and were compared with the route's top over the guest in the perfect crystal. The median of three of our higher-energy boundaries stood for a polycrystal. Each was taken in its easiest direction, though a real polycrystal needs the harder ones too."], "members": [{"member": "Cu (fcc)", "r²SCAN": -1.55, "PBEsol": -1.55, "RPBE": -1.28}, {"member": "Mo (bcc)", "r²SCAN": -2.41, "PBEsol": -2.36, "RPBE": -2.19}, {"member": "W (bcc)", "r²SCAN": -3.24, "PBEsol": -3.06, "RPBE": -2.92}], "agreement": {"margin": 0.05, "all methods": {"on_each_member's_sign": {"agree": 3, "disagree": 0}, "on_each_pair's_order": {"agree": 3, "disagree": 0}}, "PBEsol against r²SCAN": {"on_each_member's_sign": {"agree": 3, "disagree": 0}, "on_each_pair's_order": {"agree": 3, "disagree": 0}, "mean_difference": 0.0767, "mean_absolute_difference_as_percent_of_the_mean_size": 3.2, "mean_absolute_difference_in_changes_between_members_as_percent_of_their_mean_size": 10.7}, "RPBE against r²SCAN": {"on_each_member's_sign": {"agree": 3, "disagree": 0}, "on_each_pair's_order": {"agree": 3, "disagree": 0}, "mean_difference": 0.27, "mean_absolute_difference_as_percent_of_the_mean_size": 11.3, "mean_absolute_difference_in_changes_between_members_as_percent_of_their_mean_size": 5.9}}}]}